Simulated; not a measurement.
{"formula": "Sr3Pd", "space_group": "Pnma", "property": "Bader charges", "method": {"name": "r²SCAN, with Bader's analysis of the density", "program": "our DFT code", "known_error": "In our tests on over 100 crystals, our DFT code's and VASP's mean charges of an element differed by 0.01 e in the median, and by about 0.3 e at most, in perchlorates, where our DFT code's match a calculation with all the electrons."}, "notes": ["Sites are numbered by element in the order of the structure's list, and are given only where an element's atoms differ by 0.05 e or more.", "A Bader charge is not an oxidation state: in a salt it's usually smaller, and in an alloy it also counts how the atoms share the space.", "Our own script averages the atoms' charges, and gives any maximum of the density on a bond between two like atoms of a non-metal or metalloid to those atoms.", "Electrons between the atoms, as in an electride, count as an atom's unless the density has a maximum there."], "structure": {"cell": {"a": 8.114, "b": 10.792, "c": 7.205}, "sites": [["Sr", "4c", 0.0499, 0.25, 0.1589], ["Sr", "8d", 0.1684, 0.0732, 0.674], ["Pd", "4c", 0.3799, 0.25, 0.9509]], "relaxed_in": "r²SCAN", "starting_structure": "a guess, made by putting other elements into another crystal's structure, and relaxing or resizing it with learned potentials"}, "values": {"mean_charges_e": {"Sr": 0.83, "Pd": -2.5}, "charges_of_unlike_sites_e": {"Sr1": 0.9, "Sr2": 0.8}, "mean_basin_volumes_Å3": {"Sr": 33.7, "Pd": 56.6}}, "ground_state": {"method": "r²SCAN", "program": "our DFT code", "energy_above_hull_meV_per_atom": 13, "magnetic_order": "none"}, "run_times": {"this_property": ["Our DFT code, r²SCAN single point with Bader charges (16 atoms, 144 k-points): 25 s on 16 vCPUs (AMD EPYC)."]}}